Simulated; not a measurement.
{"formula": "BaMnH9", "space_group": "P6_3/mmc", "property": "effective masses", "method": {"name": "r²SCAN without spin–orbit coupling or phonons, as the bare bands' conductivity masses, averaged over each edge's carriers at 300 K", "program": "The DFT code and BoltzTraP2 26.3.1"}, "notes": ["A carrier's mass is the harmonic mean over directions.", "The distance to the next band is the least at one k-point, among the states within 0.1 eV of the edge.", "Coordinates of k are in the reciprocal axes of the conventional cell.", "The remaining notes are on the crystal's structure and ground state.", "The gap in r²SCAN is typically 20 to 30% too narrow, by our tests."], "caution": "Some of these results are doubtful; see the notes after them.", "structure": {"cell": {"a": 5.026, "c": 9.345}, "sites": [["Ba", "2a", 0, 0, 0], ["Mn", "2c", "1/3", "2/3", 0.25], ["H", "6h", 0.1605, 0.321, 0.25], ["H", "12k", 0.4614, 0.9228, 0.1362]], "relaxed_in": "r²SCAN", "starting_structure": "a guess, made by putting other elements into another crystal's structure, and relaxing or resizing it with learned potentials"}, "values": {"electron_mass_mₑ": 1.4, "electron_masses_by_direction_mₑ": {"in the ab plane": 2.6, "along c": 0.69}, "electron_density_of_states_mass_mₑ": 1.6, "effective_density_of_conduction_states_at_300_K_per_cm3": 5.1e+19, "conduction_bottom_at": "Γ", "distance_to_the_next_conduction_band_eV": 0.96, "hole_mass_mₑ": 7.6, "hole_masses_by_direction_mₑ": {"in the ab plane": 14, "along c": 4.0}, "hole_density_of_states_mass_mₑ": 20, "effective_density_of_valence_states_at_300_K_per_cm3": 2.2e+21, "valence_top_at": "near k = (0.42, 0, 0)", "distance_to_the_next_valence_band_eV": 0.0}, "ground_state": {"method": "r²SCAN", "program": "dft", "energy_above_hull_meV_per_atom": 25, "magnetic_order": "none"}, "notes_on_the_results": {"notes": ["A check of the slopes at some points suggests that the interpolation makes the holes about 8% too light."], "on_the_method": {"known_error": "We have no test on bands as narrow as its holes', whose masses depend strongly on the functional, and whose real carriers often hop as small polarons."}}, "run_times": {"this_property": ["r²SCAN single point with band energies, 2 runs (22 atoms, 75 k-points): 8 s (bands at 1 k-point) and 9 s (bands at 30 k-points) on 4 vCPUs (Intel Xeon).", "r²SCAN single point with band energies, 4 runs (22 atoms, 75 k-points): from 7 s (bands at 187 k-points) to 11 s (bands at 320 k-points) on 16 vCPUs (Intel Xeon), summing to 36 s.", "BoltzTraP2, band interpolation and Boltzmann transport (22 atoms, 4 bands, 358 irreducible k-points): 4 s on 4 vCPUs (Intel Xeon).", "Together these used 11 vCPU-minutes."]}}